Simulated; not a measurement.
{"material": "Pnma Sr₂Si(100) on P-4m2 InGaSb₂(100) [zincblende (110)]", "family": "junctions of semiconductors and insulators", "design": {"substrate": "InGaSb2", "film": "Sr2Si", "fit": 1}, "method": "One abrupt interface between two stoichiometric slabs in vacuum, at 0 K, with the film strained to the substrate. Indices are on the axes of each space group's standard setting. Each crystal was relaxed beforehand in r²SCAN+rVV10 in VASP. The learned potential PET-MAD ranked its faces and endings, and with D3 chose the arrangement, and but for magnetic metals and some other magnets set the film's thinning and inner displacements and each slab's far face, which DFT holds as they are. r²SCAN+rVV10 in our DFT code (PAW, 480 eV, dipole correction) relaxed up to 6 Å on each side of the interface, and the same atoms of each slab alone, for up to three pairs of endings. The values are those of the pair with the highest work of separation less the cost of its two cuts, which is the potential's less what the bare slabs gain in DFT. Band edges are those of the unstrained bulk crystals in HSE06, plus any spin–orbit shift from r²SCAN in VASP, lined up by the atoms' potentials in each slab's middle, and followed to the interface along any field there.", "check_against_measurements": {"summary": "The valence offsets were compared with published measurements on 103 pairs, whatever face was measured, and the conduction offsets on 40, many of them derived from measured gaps. They were 0.91 and 0.93 eV off (root mean square). Half of the valence offsets were within 0.38 eV, but 19 missed by over 1 eV, and the worst by 3.9 eV. Sorted afterwards, those with a face that is said to be made neutral by a partly filled plane, or with a warning of a field, did no better than predicting no change, and those with a gap of over 6 eV were about 1.2 eV off. The work and the dipole are unchecked. About a fifth of the library was added after this comparison: most of its magnets, ordered alloys and semimetals, every crystal of over 24 atoms, and those with Pr, Nd or a noble gas.", "properties": {"valence offset": {"bar": "missed, with a mean error in a change of 0.92 eV, against a bar of 0.35 and 1.76 for predicting no change", "least_change_taken_as_resolved": "0.95 eV"}, "conduction offset": {"bar": "missed, with a mean error in a change of 0.70 eV, against a bar of 0.35 and 1.42 for predicting no change", "least_change_taken_as_resolved": "0.95 eV"}}}, "warnings": ["Under this face, InGaSb₂'s ordered cell has planes with unlike shares of In and Ga, where a random alloy's are alike. So its bare levels and the values belong to this ordering and ending, and needn't be the alloy's.", "InGaSb₂ is a small ordered cell, which stands for a crystal whose mixed atoms are usually disordered. Its gap and band edges may differ from a random one's by a few tenths of an eV.", "Nothing tests how far the two crystals would react in time, or whether this interface could be grown. Other faces, endings or oxygen contents can give very different values."], "caution": "Some of these results are doubtful; see the notes after them.", "substrate": {"formula": "InGaSb2", "space_group": "P-4m2", "lattice_lengths_A": [4.445, 4.445, 6.388], "face": "(100)", "cells_in_the_ending": 1, "outer_planes_before_relaxing": "InSb, GaSb at 2.2 Å", "on_the_relaxed_bare_face": "each element's outermost atom lies at a depth of 0.0 Å for Sb, 0.7 Å for In and 2.4 Å for Ga", "hse06_gap_eV": 0.11, "r2scan_rvv10_gap_without_spin_orbit_coupling_eV": 0.06, "spin_orbit_coupling_included": true, "bare_ionisation_energy_eV": 4.43, "bare_electron_affinity_eV": 4.32}, "film": {"formula": "Sr2Si", "space_group": "Pnma", "lattice_lengths_A": [8.091, 5.12, 9.56], "face": "(100)", "cells_in_the_ending": 1, "outer_planes_before_relaxing": "Sr, Sr at 1.1 Å, Si₂ at 1.9 Å, Sr at 2.7 Å", "on_the_relaxed_bare_face": "each element's outermost atom lies at a depth of 0.0 Å for Sr and 1.3 Å for Si", "note": "The lattice lengths are the unstrained crystal's, and the bare levels the strained film's.", "hse06_gap_eV": 0.79, "r2scan_rvv10_gap_without_spin_orbit_coupling_eV": 0.59, "spin_orbit_coupling_included": true, "bare_ionisation_energy_eV": 2.29, "bare_electron_affinity_eV": 1.5}, "fit": "3 cells of Sr₂Si(100) on 5 of InGaSb₂(100), with [011] along [02-1], in 142.0 Å² and 208 atoms; the film is strained by +1.1% and −4.3% in the plane and +1.2% along its normal", "values": {"valence_offset_eV": -0.38, "conduction_offset_eV": 0.3, "work_of_separation_J_per_m2": 1.27, "shortest_distance_across_A": 2.57, "interface_dipole_eV": -2.53, "alignment": "straddling (type I), with the lower conduction edge in InGaSb₂ and the higher valence edge in InGaSb₂"}, "standard_errors": {"valence_offset_eV": 0.18, "conduction_offset_eV": 0.18, "interface_dipole_eV": 0.11, "shortest_distance_across_A": 0.14}, "definitions": {"valence_offset_eV": "The film's valence edge less the substrate's.", "conduction_offset_eV": "The film's conduction edge less the substrate's.", "work_of_separation_J_per_m2": "The energy to part the interface into two relaxed slabs, with the film still strained.", "shortest_distance_across_A": "The shortest distance between an atom of the substrate and one of the film.", "interface_dipole_eV": "How far joining raises the film's levels against the substrate's, from where a common vacuum level puts them.", "standard_errors": "Rough allowances for tied endings, a field in a slab, charge in r²SCAN's bands or a semimetal's gap on the k-mesh. They aren't statistical, and leave out the method's own error."}, "search": ["the learned potential PET-MAD, with D3's dispersion, relaxed 32 placings of 2 pairs of endings, and has a work of separation of 1.36 J/m² for this one", "InGaSb₂ ends, before relaxing and in one cell of its face, in InSb, GaSb at 2.2 Å", "Sr₂Si ends, before relaxing and in one cell of its face, in Sr, Sr at 1.1 Å, Si₂ at 1.9 Å, Sr at 2.7 Å", "InGaSb₂'s indices are on its ordered cell's axes, and its (100) is the (110) face of its parent zincblende"], "other_endings": ["in the same DFT with InGaSb₂ ending in GaSb, InSb at 2.2 Å, which ranks 0.01 J/m² behind: valence offset −0.02 eV, conduction offset +0.66 eV, dipole −2.32 eV and work of separation 1.26 J/m², with a bare ionisation energy of 4.58 eV for InGaSb₂ and Si–Ga nearest across (its joined cell's furthest atom, of Ga, moved 2.92 Å; less sure, for charge in r²SCAN's own bands, a rearranged joined cell and the start of a reaction or of mixing)", "another pair of endings ties with the first, in this ranking or in the potential's alone, so its values could have come first"], "bonding": "shortest distance across 2.57 Å (Si–In, the film's atom first); contacts within 1.17 times their covalent radii and 0.7 Å of both atoms' shortest: Si–In 3.5 per nm² at 2.57–2.87 Å, Sr–Sb 12.7 per nm² at 3.13–3.68 Å, Sr–Ga 1.4 per nm² at 3.25–3.53 Å, Sr–In 2.1 per nm² at 3.27–3.37 Å", "structure": {"cell_A": [[-8.889, 6.388, 0.0], [-4.445, -12.776, 0.0], [0.0, 0.0, 60.48]], "symbols": "Ga Sb In Sb Ga Sb In Sb Ga Sb In Sb Ga Sb In Sb Ga Sb In Sb Ga Sb In Sb Ga Sb In Sb Ga Sb In Sb Ga Sb In Sb Ga Sb In Sb Ga Sb In Sb Ga Sb In Sb Ga Sb In Sb Ga Sb In Sb Ga Sb In Sb Ga Sb In Sb Ga Sb In Sb Ga Sb In Sb Ga Sb In Sb Ga Sb In Sb Ga Sb In Sb Ga Sb In Sb Ga Sb In Sb Ga Sb In Sb Ga Sb In Sb Sr Sr Si Si Sr Sr Sr Sr Si Si Sr Sr Sr Sr Si Si Sr Sr Sr Sr Si Si Sr Sr Sr Sr Si Si Sr Sr Sr Sr Si Si Sr Sr Sr Sr Si Si Sr Sr Sr Sr Si Si Sr Sr Sr Sr Si Si Sr Sr Sr Sr Si Si Sr Sr Sr Sr Si Si Sr Sr Sr Sr Si Si Sr Sr Sr Sr Si Si Sr Sr Sr Sr Si Si Sr Sr Sr Sr Si Si Sr Sr Sr Sr Si Si Sr Sr Sr Sr Si Si Sr Sr Sr Sr Si Si Sr Sr", "substrate_atoms": 100, "positions_from_the_learned_potential_A": [[-6.67, -3.63, 8.45], [-8.89, -4.83, 7.59], [-8.89, -6.31, 10.02], [-6.67, -1.65, 10.18], [-6.67, -3.19, 12.35], [-8.89, -4.68, 12.35], [-8.89, -6.39, 14.57], [-6.67, -1.71, 14.57], [-6.67, -3.19, 16.79], [-8.89, -4.68, 16.79], [-8.89, -6.39, 19.02], [-6.67, -1.71, 19.02], [-6.67, -3.19, 21.24], [-8.89, -4.68, 21.24], [-8.84, -6.24, 23.63], [-6.69, -1.67, 23.37], [-6.68, -3.12, 25.59], [-8.84, -4.64, 26.01], [-8.56, -9.27, 29.03], [-6.66, -1.02, 27.31], [-6.67, 2.76, 8.45], [-8.89, 1.56, 7.59], [-8.89, 0.08, 10.02], [-6.67, 4.74, 10.18], [-6.67, 3.19, 12.35], [-8.89, 1.71, 12.35], [-8.89, -0.0, 14.57], [-6.67, 4.68, 14.57], [-6.67, 3.19, 16.79], [-8.89, 1.71, 16.79], [-8.89, -0.0, 19.02], [-6.67, 4.68, 19.02], [-6.67, 3.19, 21.24], [-8.89, 1.71, 21.24], [-8.91, 0.06, 23.55], [-11.04, -8.01, 23.35], [-6.67, 3.23, 25.45], [-8.96, 1.76, 25.81], [-8.65, -2.2, 28.9], [-10.74, -7.78, 27.47], [-2.23, -3.63, 8.45], [-4.45, -4.83, 7.59], [-4.44, -6.31, 10.02], [-2.22, -1.65, 10.18], [-2.22, -3.19, 12.35], [-4.44, -4.68, 12.35], [-4.44, -6.39, 14.57], [-2.22, -1.71, 14.57], [-2.22, -3.19, 16.79], [-4.44, -4.68, 16.79], [-4.44, -6.39, 19.02], [-2.22, -1.71, 19.02], [-2.22, -3.19, 21.24], [-4.44, -4.68, 21.24], [-4.46, -6.32, 23.58], [-2.3, -1.64, 23.37], [-2.18, -3.03, 25.59], [-4.41, -4.61, 25.89], [-4.67, -6.49, 28.24], [-2.21, -1.83, 27.95], [-6.67, -10.02, 8.45], [-4.45, 1.56, 7.59], [-4.44, 0.08, 10.02], [-6.67, -8.04, 10.18], [-6.67, -9.58, 12.35], [-4.44, 1.71, 12.35], [-4.44, -0.0, 14.57], [-6.67, -8.1, 14.57], [-6.67, -9.58, 16.79], [-4.44, 1.71, 16.79], [-4.44, -0.0, 19.02], [-6.67, -8.1, 19.02], [-6.67, -9.58, 21.24], [-4.44, 1.71, 21.24], [-4.51, 0.06, 23.5], [-6.67, -8.07, 23.37], [-6.68, -9.75, 25.42], [-4.48, 1.62, 25.83], [-4.14, 0.12, 28.75], [-7.01, -7.68, 27.07], [-11.11, -3.63, 8.45], [-4.45, -11.22, 7.59], [-4.44, -12.7, 10.02], [-11.11, -1.65, 10.18], [-11.11, -3.19, 12.35], [-4.44, -11.07, 12.35], [0.0, 0.0, 14.57], [-11.11, -1.71, 14.57], [-11.11, -3.19, 16.79], [-4.44, -11.07, 16.79], [0.0, 0.0, 19.02], [-11.11, -1.71, 19.02], [-11.11, -3.19, 21.24], [-4.44, -11.07, 21.24], [-8.9, 6.35, 23.45], [-11.14, -1.67, 23.42], [-11.05, -3.23, 25.56], [-4.39, -11.22, 25.78], [-8.82, 6.18, 28.26], [-11.24, -1.81, 27.76], [-1.51, -0.56, 52.89], [-8.65, 2.33, 52.46], [-2.91, -3.26, 51.63], [-7.22, -0.07, 51.19], [-4.29, -0.48, 50.5], [-10.53, 0.65, 49.55], [-0.9, -1.69, 49.17], [-7.16, -0.41, 48.01], [-4.16, -0.92, 47.29], [-8.6, 2.27, 47.21], [-2.72, -3.6, 46.44], [-9.8, -0.62, 45.37], [-1.61, -0.42, 45.04], [-8.69, 2.56, 43.96], [-2.81, -3.31, 43.19], [-7.25, -0.12, 43.12], [-4.25, -0.64, 42.34], [-10.5, 0.64, 41.27], [-0.92, -1.69, 40.94], [-7.16, -0.41, 39.87], [-4.16, -0.92, 39.1], [-8.6, 2.27, 39.02], [-2.72, -3.6, 38.25], [-9.8, -0.62, 37.18], [-1.61, -0.42, 36.84], [-8.69, 2.56, 35.77], [-2.81, -3.31, 35.0], [-7.25, -0.12, 34.92], [-4.25, -0.63, 34.3], [-10.57, 0.61, 33.02], [-1.34, -1.94, 32.32], [-7.13, -0.49, 31.54], [-4.19, -0.99, 31.28], [-8.51, 2.14, 31.14], [-5.08, -3.2, 29.19], [-10.56, 1.36, 28.93], [-5.95, -2.69, 52.89], [-4.2, -6.19, 52.46], [-7.35, -5.38, 51.63], [-11.67, -2.2, 51.19], [-8.73, -2.61, 50.5], [-6.08, -7.87, 49.55], [-5.35, -3.82, 49.17], [-11.6, -2.54, 48.01], [-8.6, -3.05, 47.29], [-4.16, -6.25, 47.21], [-7.16, -5.73, 46.44], [-5.36, -9.14, 45.37], [-6.05, -2.55, 45.04], [-4.25, -5.96, 43.96], [-7.25, -5.44, 43.19], [-11.7, -2.25, 43.12], [-8.69, -2.76, 42.34], [-6.05, -7.87, 41.27], [-5.36, -3.82, 40.94], [-11.6, -2.54, 39.87], [-8.6, -3.05, 39.1], [-4.16, -6.25, 39.02], [-7.16, -5.73, 38.25], [-5.36, -9.14, 37.18], [-6.05, -2.55, 36.84], [-4.25, -5.96, 35.77], [-7.25, -5.44, 35.0], [-11.7, -2.25, 34.92], [-8.71, -2.69, 34.24], [-5.9, -7.77, 32.95], [-5.39, -3.81, 32.78], [-11.38, -2.61, 31.05], [-8.3, -3.36, 31.18], [-4.15, -6.0, 30.79], [-8.47, -5.83, 29.21], [-5.14, -9.78, 28.6], [-10.4, -4.82, 52.89], [-8.65, -8.32, 52.46], [-7.35, 5.26, 51.63], [-7.22, -10.71, 51.19], [-4.29, -11.13, 50.5], [-6.08, 2.78, 49.55], [-9.79, -5.95, 49.17], [-2.71, 1.72, 48.01], [-4.16, -11.57, 47.29], [-8.6, -8.38, 47.21], [-7.16, 4.92, 46.44], [-5.36, 1.51, 45.37], [-10.5, -4.68, 45.04], [-8.69, -8.09, 43.96], [-7.25, 5.2, 43.19], [-2.81, 2.01, 43.12], [-4.25, -11.28, 42.34], [-6.05, 2.77, 41.27], [-9.81, -5.95, 40.94], [-2.72, 1.72, 39.87], [-4.16, -11.57, 39.1], [-8.6, -8.38, 39.02], [-7.16, 4.92, 38.25], [-5.36, 1.51, 37.18], [-10.5, -4.68, 36.84], [-8.69, -8.09, 35.77], [-7.25, 5.2, 35.0], [-2.81, 2.01, 34.92], [-4.27, -11.34, 34.0], [-6.05, 2.58, 33.27], [-9.65, -5.83, 32.94], [-2.81, 1.69, 31.63], [-4.2, -11.73, 30.84], [-8.55, -8.25, 31.43], [-7.05, 4.8, 30.69], [-6.99, 1.91, 28.39]], "relaxed_positions_A": [[-6.67, -3.63, 8.45], [-8.89, -4.83, 7.59], [-8.89, -6.31, 10.02], [-6.67, -1.65, 10.18], [-6.67, -3.19, 12.35], [-8.89, -4.68, 12.35], [-8.89, -6.39, 14.57], [-6.67, -1.71, 14.57], [-6.67, -3.19, 16.79], [-8.89, -4.68, 16.79], [-8.89, -6.39, 19.02], [-6.67, -1.71, 19.02], [-6.67, -3.19, 21.24], [-8.89, -4.68, 21.24], [-8.83, -6.25, 23.61], [-6.69, -1.68, 23.38], [-6.67, -3.16, 25.58], [-8.85, -4.66, 25.97], [-8.54, -9.24, 29.08], [-6.67, -1.06, 27.29], [-6.67, 2.76, 8.45], [-8.89, 1.56, 7.59], [-8.89, 0.08, 10.02], [-6.67, 4.74, 10.18], [-6.67, 3.19, 12.35], [-8.89, 1.71, 12.35], [-8.89, 0.0, 14.57], [-6.67, 4.68, 14.57], [-6.67, 3.19, 16.79], [-8.89, 1.71, 16.79], [-8.89, 0.0, 19.02], [-6.67, 4.68, 19.02], [-6.67, 3.19, 21.24], [-8.89, 1.71, 21.24], [-8.91, 0.06, 23.56], [-11.04, -8.0, 23.34], [-6.66, 3.23, 25.43], [-8.95, 1.77, 25.81], [-8.66, -2.11, 28.97], [-10.71, -7.78, 27.47], [-2.23, -3.63, 8.45], [-4.45, -4.83, 7.59], [-4.44, -6.31, 10.02], [-2.22, -1.65, 10.18], [-2.22, -3.19, 12.35], [-4.44, -4.68, 12.35], [-4.44, -6.39, 14.57], [-2.22, -1.71, 14.57], [-2.22, -3.19, 16.79], [-4.44, -4.68, 16.79], [-4.44, -6.39, 19.02], [-2.22, -1.71, 19.02], [-2.22, -3.19, 21.24], [-4.44, -4.68, 21.24], [-4.45, -6.33, 23.57], [-2.3, -1.65, 23.36], [-2.19, -3.03, 25.58], [-4.41, -4.64, 25.9], [-4.66, -6.51, 28.29], [-2.2, -1.81, 27.93], [-6.67, -10.02, 8.45], [-4.45, 1.56, 7.59], [-4.44, 0.08, 10.02], [-6.67, -8.04, 10.18], [-6.67, -9.58, 12.35], [-4.44, 1.71, 12.35], [-4.44, 0.0, 14.57], [-6.67, -8.1, 14.57], [-6.67, -9.58, 16.79], [-4.44, 1.71, 16.79], [-4.44, 0.0, 19.02], [-6.67, -8.1, 19.02], [-6.67, -9.58, 21.24], [-4.44, 1.71, 21.24], [-4.51, 0.05, 23.49], [-6.66, -8.07, 23.38], [-6.67, -9.75, 25.43], [-4.49, 1.61, 25.81], [-4.1, 0.12, 28.8], [-7.0, -7.68, 27.09], [-11.11, -3.63, 8.45], [-4.45, -11.22, 7.59], [-4.44, -12.7, 10.02], [-11.11, -1.65, 10.18], [-11.11, -3.19, 12.35], [-4.44, -11.07, 12.35], [0.0, 0.0, 14.57], [-11.11, -1.71, 14.57], [-11.11, -3.19, 16.79], [-4.44, -11.07, 16.79], [0.0, 0.0, 19.02], [-11.11, -1.71, 19.02], [-11.11, -3.19, 21.24], [-4.44, -11.07, 21.24], [-8.91, 6.34, 23.45], [-11.13, -1.67, 23.42], [-11.05, -3.24, 25.55], [-4.38, -11.23, 25.78], [-8.79, 6.19, 28.28], [-11.24, -1.83, 27.78], [-1.51, -0.53, 52.94], [-8.65, 2.36, 52.51], [-2.91, -3.22, 51.68], [-7.22, -0.04, 51.24], [-4.29, -0.45, 50.55], [-10.53, 0.68, 49.6], [-0.9, -1.66, 49.22], [-7.16, -0.38, 48.06], [-4.16, -0.89, 47.34], [-8.6, 2.3, 47.26], [-2.72, -3.57, 46.49], [-9.81, -0.59, 45.42], [-1.61, -0.39, 45.09], [-8.7, 2.59, 44.02], [-2.81, -3.28, 43.25], [-7.25, -0.09, 43.17], [-4.25, -0.61, 42.39], [-10.5, 0.67, 41.32], [-0.92, -1.66, 40.99], [-7.16, -0.38, 39.92], [-4.16, -0.89, 39.15], [-8.6, 2.3, 39.07], [-2.72, -3.57, 38.3], [-9.81, -0.59, 37.23], [-1.61, -0.39, 36.9], [-8.7, 2.59, 35.82], [-2.81, -3.28, 35.05], [-7.25, -0.09, 34.98], [-4.23, -0.61, 34.34], [-10.58, 0.67, 33.05], [-1.32, -1.9, 32.32], [-7.12, -0.46, 31.6], [-4.18, -0.99, 31.31], [-8.52, 2.15, 31.14], [-5.09, -3.19, 29.21], [-10.55, 1.37, 28.92], [-5.95, -2.66, 52.94], [-4.2, -6.16, 52.51], [-7.35, -5.35, 51.68], [-11.67, -2.17, 51.24], [-8.73, -2.58, 50.55], [-6.09, -7.84, 49.6], [-5.35, -3.79, 49.22], [-11.6, -2.51, 48.06], [-8.6, -3.02, 47.34], [-4.16, -6.22, 47.26], [-7.16, -5.7, 46.49], [-5.36, -9.11, 45.42], [-6.05, -2.52, 45.09], [-4.25, -5.93, 44.02], [-7.25, -5.41, 43.25], [-11.7, -2.22, 43.17], [-8.69, -2.73, 42.39], [-6.05, -7.84, 41.32], [-5.36, -3.79, 40.99], [-11.61, -2.5, 39.92], [-8.6, -3.02, 39.15], [-4.16, -6.22, 39.07], [-7.16, -5.7, 38.3], [-5.36, -9.11, 37.23], [-6.05, -2.52, 36.9], [-4.25, -5.93, 35.82], [-7.25, -5.41, 35.05], [-11.7, -2.22, 34.98], [-8.71, -2.68, 34.26], [-5.91, -7.76, 33.02], [-5.39, -3.79, 32.79], [-11.4, -2.59, 31.07], [-8.29, -3.35, 31.2], [-4.15, -5.99, 30.84], [-8.5, -5.79, 29.19], [-5.16, -9.81, 28.62], [-10.4, -4.79, 52.94], [-8.65, -8.29, 52.51], [-7.35, 5.29, 51.68], [-7.22, -10.68, 51.24], [-4.29, -11.1, 50.55], [-6.09, 2.81, 49.6], [-9.79, -5.92, 49.22], [-2.71, 1.75, 48.06], [-4.16, -11.54, 47.34], [-8.6, -8.35, 47.26], [-7.16, 4.95, 46.49], [-5.36, 1.54, 45.42], [-10.5, -4.65, 45.09], [-8.7, -8.06, 44.02], [-7.25, 5.23, 43.25], [-2.81, 2.04, 43.17], [-4.25, -11.25, 42.39], [-6.05, 2.8, 41.32], [-9.81, -5.92, 40.99], [-2.72, 1.75, 39.92], [-4.16, -11.54, 39.15], [-8.6, -8.35, 39.07], [-7.16, 4.95, 38.3], [-5.36, 1.54, 37.23], [-10.5, -4.65, 36.9], [-8.7, -8.06, 35.82], [-7.25, 5.23, 35.05], [-2.81, 2.04, 34.98], [-4.27, -11.34, 34.01], [-6.07, 2.61, 33.31], [-9.67, -5.82, 32.95], [-2.82, 1.71, 31.69], [-4.2, -11.76, 30.87], [-8.55, -8.22, 31.46], [-7.05, 4.79, 30.67], [-6.96, 1.86, 28.37]], "largest_force_eV_per_A": 0.043}, "notes_on_the_results": {"warnings": ["r²SCAN inverts InGaSb₂'s bands, at least with spin–orbit coupling, so its shifts are those of its p and s levels at Γ, which were told apart once beforehand. Its edges are less sure for that.", "The slab of Sr₂Si carries a field, by which its levels are put 0.18 eV higher at the interface than in its middle. The values are less sure for that.", "The joined cell has next to no gap in r²SCAN, so the offsets depend on how the states there are filled.", "The joined cell has rearranged, moving an atom of In in InGaSb₂ by 3.1 Å and an atom of Sr in Sr₂Si by 2.6 Å, and another search could end elsewhere."]}, "run_times": ["structure search with the learned potential PET-MAD and D3 (208 atoms): 615 s on 16 vCPUs (AMD EPYC).", "r²SCAN+rVV10 potentials and edges of a bulk crystal in our DFT code, 2 runs (4 to 12 atoms): 4 to 6 s each on 16 vCPUs (AMD EPYC).", "HSE06 band edges of a bulk crystal in our DFT code, 2 runs (4 to 12 atoms): 6 to 10 s each on 16 vCPUs (AMD EPYC).", "r²SCAN+rVV10 relaxation of a slab in our DFT code, 6 runs (100 to 208 atoms): 147 to 3,847 s each on 16 vCPUs (AMD EPYC, Intel Xeon).", "r²SCAN+rVV10 single point of a slab in our DFT code, 5 runs (100 to 208 atoms): 99 to 918 s each on 16 vCPUs (AMD EPYC, Intel Xeon)."]}